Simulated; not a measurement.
{"series": "Adsorption of the compounds MH4 on bare hexagonal La₂O₃(0001)", "what_changes": "the central atom M", "about": "These values are gathered from the members' own records, and the series may have further members that aren't given here. A pair of members is compared in the methods that have both. The methods disagree on it if two put it in opposite orders, each by more than any stated margin, and it's otherwise too close to tell if one is within that margin. Signs are counted likewise. A percentage is null where the mean size is within the margin. Agreement between methods doesn't show that they're right.", "quantities": [{"quantity": "adsorption energy, in eV", "methods_and_checks": ["Plane-wave PAW DFT, with one adsorbate in a periodic slab's cell. A learned potential proposed the poses, r²SCAN+rVV10 relaxed the best, and the other functionals took its lowest structure, which they relaxed again on metals and left as it was elsewhere, so another form may be lower in them. Each value is for the lowest structure found in which the adsorbate stays whole, counted from the clean slab and the free adsorbate, and is negative for binding. A member that reacted in every start, or in effect in its lowest structure, is missing. Reactions weren't searched for and no barrier was calculated, so a member with no remark on a lower product may be only metastable too. Members can also differ in their cell, as each one's coverage shows, and unlike surfaces in their slab's thickness and in how fully they're ended."], "members": [{"member": "CH4", "note": "0.8 per nm²; C partly bonded to the surface's La at 3.27 Å", "r²SCAN+rVV10": -0.21, "rev-vdW-DF2": -0.16, "RPBE-D3": -0.18, "HSE06-D3": -0.27, "ωB97M-V": -0.22}, {"member": "SiH4", "note": "0.8 per nm²; Si bonded to the surface's O at 1.81 Å; its class is unchecked against measurements", "r²SCAN+rVV10": -0.57, "rev-vdW-DF2": -0.35, "RPBE-D3": -0.16, "HSE06-D3": -0.8, "ωB97M-V": -0.56}, {"member": "GeH4", "note": "0.8 per nm²; H partly bonded to the surface's La at 2.81 Å; its class is unchecked against measurements", "r²SCAN+rVV10": -0.31, "rev-vdW-DF2": -0.24, "RPBE-D3": -0.27, "HSE06-D3": -0.43, "ωB97M-V": -0.33}], "agreement": {"margin": 0.05, "all methods": {"on_each_member's_sign": {"agree": 3, "disagree": 0}, "on_each_pair's_order": {"agree": 1, "disagree": 1, "too_close_to_tell": 1}}, "rev-vdW-DF2 against r²SCAN+rVV10": {"on_each_member's_sign": {"agree": 3, "disagree": 0}, "on_each_pair's_order": {"agree": 3, "disagree": 0}, "mean_difference": 0.113, "mean_absolute_difference_as_percent_of_the_mean_size": 31.2, "mean_absolute_difference_in_changes_between_members_as_percent_of_their_mean_size": 47.2}, "RPBE-D3 against r²SCAN+rVV10": {"on_each_member's_sign": {"agree": 3, "disagree": 0}, "on_each_pair's_order": {"agree": 1, "disagree": 1, "too_close_to_tell": 1}, "mean_difference": 0.16, "mean_absolute_difference_as_percent_of_the_mean_size": 44.0, "mean_absolute_difference_in_changes_between_members_as_percent_of_their_mean_size": 105.6}, "HSE06-D3 against r²SCAN+rVV10": {"on_each_member's_sign": {"agree": 3, "disagree": 0}, "on_each_pair's_order": {"agree": 3, "disagree": 0}, "mean_difference": -0.137, "mean_absolute_difference_as_percent_of_the_mean_size": 37.6, "mean_absolute_difference_in_changes_between_members_as_percent_of_their_mean_size": 47.2}, "ωB97M-V against r²SCAN+rVV10": {"on_each_member's_sign": {"agree": 3, "disagree": 0}, "on_each_pair's_order": {"agree": 3, "disagree": 0}, "mean_difference": -0.00667, "mean_absolute_difference_as_percent_of_the_mean_size": 3.7, "mean_absolute_difference_in_changes_between_members_as_percent_of_their_mean_size": 8.3}}}]}